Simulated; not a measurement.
{"series": "Single impacts of Ar at 50 eV on bare Mo(110), at 55° from the normal", "what_changes": "the aim, and with it the azimuth", "about": "These values are gathered from the members' own records, and the series may have further members that aren't given here. A pair of members is compared in the methods that have both. The methods disagree on it if two put it in opposite orders, each by more than any stated margin, and it's otherwise too close to tell if one is within that margin. Signs are counted likewise. A percentage is null where the mean size is within the margin. Agreement between methods doesn't show that they're right.", "quantities": [{"quantity": "the share of its energy that the projectile takes away, in %", "methods_and_checks": ["Each value is from one trajectory of a neutral atom into a slab at rest, by Born–Oppenheimer dynamics in VASP in the functional that is named. In r²SCAN this method passed our check against measured scattering and trapping of noble gases on Pt and W, which doesn't test damage or sputtering. The periodic cells are small, which can change what leaves and the damage. Such cells were tested against much larger ones with Ar, on a learned potential. Where either cell lost an atom off its top, both lost as many in about 70%. The counts of broken bonds differed by 28% of their mean. Bonds are judged by distance."], "members": [{"member": "point 1 of an evenly scattered sequence", "note": "In r²SCAN: The Ar is reflected, and keeps 42.05 eV (84.1% of its energy). Nothing else leaves within 170 fs. No bond is left broken or new.", "r²SCAN": 84.1}, {"member": "point 2 of an evenly scattered sequence", "note": "In r²SCAN: The Ar is reflected, and keeps 30.14 eV (60.3% of its energy). Nothing else leaves within 313 fs. No bond is left broken or new.", "r²SCAN": 60.3}]}, {"quantity": "the projectile's greatest depth beneath the host's highest atom, in Å", "methods_and_checks": ["Each value is from one trajectory of a neutral atom into a slab at rest, by Born–Oppenheimer dynamics in VASP in the functional that is named. In r²SCAN this method passed our check against measured scattering and trapping of noble gases on Pt and W, which doesn't test damage or sputtering."], "members": [{"member": "point 1 of an evenly scattered sequence", "r²SCAN": -1.4}, {"member": "point 2 of an evenly scattered sequence", "r²SCAN": -1.1}]}, {"quantity": "the greatest kinetic energy of any of the slab's atoms, in eV", "methods_and_checks": ["Each value is from one trajectory of a neutral atom into a slab at rest, by Born–Oppenheimer dynamics in VASP in the functional that is named. In r²SCAN this method passed our check against measured scattering and trapping of noble gases on Pt and W, which doesn't test damage or sputtering."], "members": [{"member": "point 1 of an evenly scattered sequence", "r²SCAN": 5.96}, {"member": "point 2 of an evenly scattered sequence", "r²SCAN": 11.56}]}, {"quantity": "the potential energy at the step with the greatest force on the projectile, in eV", "methods_and_checks": ["Single points in VASP on structures from one r²SCAN trajectory for each member, counted from the slab at rest and the projectile far away. All the methods share those structures, and what an impact leaves is partly chance, so their agreement doesn't make a jump between members a trend. No such energy has been checked against a measurement."], "members": [{"member": "point 1 of an evenly scattered sequence", "r²SCAN": 12.45, "r²SCAN+rVV10": 12.25, "PBEsol": 11.63, "RPBE": 12.98}, {"member": "point 2 of an evenly scattered sequence", "r²SCAN": 18.9, "r²SCAN+rVV10": 18.68, "PBEsol": 17.8, "RPBE": 19.6}], "agreement": {"margin": 0.2, "all methods": {"on_each_member's_sign": {"agree": 2, "disagree": 0}, "on_each_pair's_order": {"agree": 1, "disagree": 0}}, "r²SCAN+rVV10 against r²SCAN": {"on_each_member's_sign": {"agree": 2, "disagree": 0}, "on_each_pair's_order": {"agree": 1, "disagree": 0}, "mean_difference": -0.21, "mean_absolute_difference_as_percent_of_the_mean_size": 1.3, "mean_absolute_difference_in_changes_between_members_as_percent_of_their_mean_size": 0.3}, "PBEsol against r²SCAN": {"on_each_member's_sign": {"agree": 2, "disagree": 0}, "on_each_pair's_order": {"agree": 1, "disagree": 0}, "mean_difference": -0.96, "mean_absolute_difference_as_percent_of_the_mean_size": 6.1, "mean_absolute_difference_in_changes_between_members_as_percent_of_their_mean_size": 4.3}, "RPBE against r²SCAN": {"on_each_member's_sign": {"agree": 2, "disagree": 0}, "on_each_pair's_order": {"agree": 1, "disagree": 0}, "mean_difference": 0.615, "mean_absolute_difference_as_percent_of_the_mean_size": 3.9, "mean_absolute_difference_in_changes_between_members_as_percent_of_their_mean_size": 2.6}}}]}